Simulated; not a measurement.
{"formula": "LuBiV2O8", "space_group": "I-4m2", "property": "effective masses", "method": {"name": "r²SCAN without spin–orbit coupling or phonons, as the bare bands' conductivity masses, averaged over each edge's carriers at 300 K", "program": "The DFT code and BoltzTraP2 26.3.1", "known_error": "In our tests against HSE06 with spin–orbit coupling, r²SCAN's mean masses were 8% off for the electrons of 12 semiconductors and 13% off for the holes of nine, which were mostly too light."}, "notes": ["A carrier's mass is the harmonic mean over directions.", "The distance to the next band is the least at one k-point, among the states within 0.1 eV of the edge.", "Spin–orbit coupling on its heavy atoms can change the masses markedly.", "r²SCAN puts lutetium's filled 4f level too high, so it may form the valence top here or mix into it, where a real crystal's doesn't.", "Coordinates of k are in the reciprocal axes of the conventional cell."], "caution": "Some of these results are doubtful; see the notes after them.", "structure": {"cell": {"a": 7.163, "c": 6.325}, "sites": [["Lu", "2a", 0, 0, 0], ["Bi", "2c", 0, 0.5, 0.25], ["V", "2b", 0, 0, 0.5], ["V", "2d", 0, 0.5, 0.75], ["O", "8i", 0.1792, 0, 0.6778], ["O", "8i", 0.3118, 0, 0.0824]], "relaxed_in": "r²SCAN", "starting_structure": "a guess, made by putting other elements into another crystal's structure, and relaxing or resizing it with learned potentials"}, "values": {"electron_mass_mₑ": 1.7, "electron_masses_by_direction_mₑ": {"in the ab plane": 1.9, "along c": 1.4}, "electron_density_of_states_mass_mₑ": 1.7, "effective_density_of_conduction_states_at_300_K_per_cm3": 5.4e+19, "conduction_bottom_at": "Γ", "distance_to_the_next_conduction_band_eV": 0.47, "hole_mass_mₑ": 1.4, "hole_masses_by_direction_mₑ": {"in the ab plane": 1.7, "along c": 1.0}, "hole_density_of_states_mass_mₑ": 2.2, "effective_density_of_valence_states_at_300_K_per_cm3": 8.2e+19, "valence_top_at": "zone-boundary point k = (0.5, 0.5, 0.5)", "distance_to_the_next_valence_band_eV": 0.7}, "ground_state": {"method": "r²SCAN", "program": "dft", "energy_above_hull_meV_per_atom": 12, "magnetic_order": "none"}, "notes_on_the_results": {"notes": ["With spin–orbit coupling the conduction bottom is at a point near k = (0.19, 0.17, 0.56), so the electrons' masses may differ from these.", "The remaining notes are on the crystal's structure and ground state.", "Without spin–orbit coupling, a wide gap in r²SCAN of an oxide of Bi is typically within about 10% of the measured edge of absorption."]}, "run_times": {"this_property": ["r²SCAN single point with band energies, 2 runs (12 atoms, 4×4×4 k-mesh): 9 s (bands at 40 k-points) and 15 s (bands at 107 k-points) on 4 vCPUs (AMD EPYC).", "r²SCAN single point with band energies, 3 runs (12 atoms, 4×4×4 k-mesh): from 8 s (bands at 202 k-points) to 27 s (bands at 320 k-points) on 16 vCPUs, summing to 46 s.", "BoltzTraP2, band interpolation and Boltzmann transport (12 atoms, 3 bands, 309 irreducible k-points): 6 s on 4 vCPUs (AMD EPYC).", "Together these used 14 vCPU-minutes."]}}